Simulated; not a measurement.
{"reaction": "BCl(CH3)2 + Al(CH3)3 → B(CH3)3 + Al(CH3)2Cl", "what": "Exchange of ligands in the gas: Cl on B changes places with CH3 on the Al of Al(CH3)3.", "about": "One reaction of two uncharged molecules in the gas. The first is a precursor for atomic layer or chemical vapour deposition, a fragment of one or the product of its earlier exchanges, and the other a co-reactant, etchant, by-product or radical that it may meet. Such reactions run where doses overlap, and are only analogues of those on a surface. The reaction was listed by rule, so the same pair may react faster in another way, and its molecules may never have been made. Each is taken as a monomer, though some, such as BH3 and many of Al's, dimerise. Formulas show which atoms are joined, and no multiple bonds.", "method": {"program": "PySCF 2.15.1, in Gaussian basis sets with density fitting. Elements beyond Kr have scalar-relativistic core potentials, and lighter ones no relativity.", "search": "The learned potential OrbMol-v2 searched each molecule's shapes, conformers and spins. It sought the path from random guesses with the bonds half made, and by drawing the free molecules together, and followed each saddle down on both sides. Isomers of one complex are taken to interconvert freely.", "structures": "The lowest few forms of each molecule and the lowest path's saddles were relaxed in ωB97X-D3(BJ), in def2-TZVP with def2-SVP on C and H. So were that path's intermediates, and the reactants' complex and the deepest one where the potential binds them by over 34 kJ/mol, in one whole spin. That functional also gave the harmonic vibrations (by finite differences), the dipoles, the Mayer bond orders and the Hirshfeld charges, whose free atoms are spherical, spin-restricted Hartree–Fock ones.", "energies": "Single points on those structures in def2-TZVPD, with no counterpoise correction. ωB97M-V is the main method, and each molecule has the spin that is lowest in it. Open shells are unrestricted, and so is a singlet saddle, pair's complex or molecule with a partly filled d shell, where ωB97X-D3(BJ) finds that lower. Those states were tested for stability only in that functional, from which the others start. The d⁰ molecules of Cr, Ru and Os were tested too, unless a doubt says otherwise, but are taken as open shells only where all four functionals prefer that by 8 kJ/mol or more, since exact exchange favours it. Other singlet molecules are restricted and untested. r²SCAN has no exact exchange, and usually puts barriers too low. Spin–orbit coupling is left out, but for the levels of free O, OH and halogen atoms, which are from separate first-order PBE0 runs in our DFT code.", "CCSD(T)": "On restricted Hartree–Fock orbitals with a frozen core, in def2-TZVPP, plus MP2's change on going to def2-QZVPP. It isn't extrapolated to a complete basis. Transition metals' outer s and p shells, and the d shells of Ga to Br and In to I, are correlated in these valence bases with no counterpoise correction, which overbinds their saddles and complexes (by up to 26 kJ/mol, or 39%, in a few tests in MP2).", "thermal_terms": "Ideal gases at 1 bar, of rigid rotors with unscaled harmonic vibrations, each in one conformer. The entropy of modes under about 100 cm⁻¹ is damped by Grimme's formula. All the methods share these terms.", "rates": "Transition-state theory from the free reactants over each saddle, with Eckart's tunnelling. That is in series with their meeting, as hard spheres 5 Å across, and with the products' parting, by detailed balance with such a meeting (or for a single product, with its falling apart at kT/h). They're forward rates, in the limit of high pressure, with any complex in a steady state. An error of 10 kJ/mol changes one eightfold at 300 °C. The shared entropies' error can be tenfold too, and isn't in the spread."}, "known_errors": ["Against measurements on small molecules, ωB97M-V missed three of our five marks. Its reaction enthalpies are off by 7 kJ/mol on average (8%) in 27 cases with no transition metal, which passed, and by 20 (24%) in 14 with one, which missed. Its 16 rates of abstraction are off threefold on average, which passed. Its 12 other rates are off twentyfold, and their changes between like cases by 106%, which missed. The worst are its only two of transition metals: Ti(NMe2)4 with NH3 is ten million times too slow, for no known reason, and Fe(CO)4 with H2, which changes spin, 20,000 times too fast. Its 20 activation energies are off by 7 kJ/mol (42%), which missed. In that order CCSD(T), which lacks that Ti case, is off by 6%, 16%, elevenfold, eightfold and 21%. Four more cases have no calculated rate. Nearly all the rates are of silanes and germanes, and none is of Mo, W, Ru, Rh or Ir, nor of an exchange between centres, a silylation, an addition to an oxo or a transfer of O.", "In 47 random cases with a rate, most of them small, a separate search from other random starts gave one over ten times higher in 1 (2%), by 300,000 times, and over ten times lower in 2.", "DFT refines only the potential's lowest saddle for a stage, unless that fails. "], "molecules": {"BCl(CH3)2": {"spin": "singlet", "reacting_bonds": ["B–Cl 1.78 Å, order 1.27"], "charges_e": ["B +0.20"], "dipole_D": 1.7, "symmetry_number": 2}, "Al(CH3)3": {"spin": "singlet", "reacting_bonds": ["Al–C 1.96 Å, order 1.05"], "dipole_D": 0.01, "symmetry_number": 6}, "B(CH3)3": {"spin": "singlet", "reacting_bonds": ["B–C 1.58 Å, order 1.19"], "charges_e": ["B +0.20"], "dipole_D": 0.02, "symmetry_number": 6}, "Al(CH3)2Cl": {"spin": "singlet", "reacting_bonds": ["Al–Cl 2.11 Å, order 1.14"], "charges_e": ["Al +0.58"], "dipole_D": 2.18, "symmetry_number": 2}}, "reaction_enthalpy_at_298_K_kJ_mol": {"ωB97M-V": -76.6, "PW6B95-D3(BJ)": -75.7, "PBE0-D3(BJ)": -75.5, "r²SCAN-D4": -77.1, "CCSD(T)": -76.9, "range": "1.6 kJ/mol, 2% of their mean size", "signs": "agree"}, "of_which_zero_point_kJ_mol": 3.6, "reaction_entropy_at_298_K_J_mol_K": -5.7, "ωB97M-V_reaction_free_energy_at_1_bar_kJ_mol": {"100 °C": -74.4, "200 °C": -73.7, "300 °C": -72.9, "400 °C": -72.0}, "paths": [{"whole_spin": "singlet", "tries": 128, "path": "The lowest found. A lower one may exist.", "stages": [{"saddle_between": "the reactants' complex and the products' complex, by descents on the potential, whose saddle is like this one", "imaginary_mode_cm-1": "199i", "enthalpy_over_the_free_reactants_at_298_K_kJ_mol": {"ωB97M-V": -23.2, "PW6B95-D3(BJ)": -24.3, "PBE0-D3(BJ)": -26.0, "r²SCAN-D4": -27.3, "CCSD(T)": -20.3, "range": "7.0 kJ/mol, 29% of their mean size", "signs": "agree"}, "of_which_zero_point_kJ_mol": 8.5, "entropy_at_298_K_J_mol_K": -194.4, "parting": ["B–Cl 1.87 Å, order 0.94", "Al–C 2.00 Å, order 0.89"], "forming": ["B–C 2.49 Å, order 0.20", "Al–Cl 2.43 Å, order 0.41"], "charge_on_the_first_reactants_atoms_e": 0.13, "structure_Å": "C 0.00 0.00 0.00; H 0.23 -0.31 -1.03; H 0.82 -0.38 0.64; H -0.93 -0.49 0.33; B -0.05 1.55 0.18; C -0.72 2.33 1.35; H -0.07 2.20 2.24; H -1.71 1.92 1.61; H -0.81 3.41 1.17; Cl 1.40 2.44 -0.60; Al -0.21 2.62 -2.42; C -0.12 4.53 -2.82; H -0.86 4.81 -3.60; H -0.34 5.15 -1.94; H 0.87 4.83 -3.20; C 0.44 1.28 -3.69; H 0.45 0.25 -3.29; H 1.47 1.51 -4.03; H -0.20 1.27 -4.60; C -1.87 2.14 -1.42; H -2.12 1.19 -0.92; H -2.29 2.97 -0.83; H -2.46 2.11 -2.36"}], "lowest_complexes_found": [{"what": "the reactants' complex", "enthalpy_over_the_free_reactants_at_298_K_kJ_mol": {"ωB97M-V": -30.1, "PW6B95-D3(BJ)": -29.4, "PBE0-D3(BJ)": -29.2, "r²SCAN-D4": -30.2, "range": "1.0 kJ/mol, 3% of their mean size", "signs": "agree"}, "entropy_at_298_K_J_mol_K": -159.7, "parting": ["B–Cl 1.82 Å, order 1.07", "Al–C 1.97 Å, order 1.00"], "forming": ["B–C 3.02 Å, order 0.06", "Al–Cl 2.60 Å, order 0.28"], "charge_on_the_first_reactants_atoms_e": 0.19}]}], "rates": {"°C": [100, 200, 300, 400], "log10_rate_constant_cm3_per_molecule_and_s": {"ωB97M-V": [-13.2, -13.6, -13.8, -13.9], "PW6B95-D3(BJ)": [-13.1, -13.5, -13.7, -13.8], "PBE0-D3(BJ)": [-12.8, -13.3, -13.6, -13.7], "r²SCAN-D4": [-12.7, -13.2, -13.4, -13.6], "CCSD(T)": [-13.6, -13.9, -14.1, -14.1], "range": [0.9, 0.7, 0.7, 0.5]}, "ωB97M-V_log10_chance_per_collision": [-3.8, -4.2, -4.5, -4.6], "ωB97M-V_limited_at_300_°C_by": "a saddle", "ωB97M-V_tunnelling_factor_at_the_highest_saddle": [1.0, 1.0, 1.0, 1.0]}, "doubts": ["Some of these results are doubtful; see the notes after them."], "notes_on_the_results": {"doubts": ["Its highest saddle lies below the free reactants in electronic energy, where transition-state theory overstates the rate. No barrier was sought on the way into the complex before it."]}, "run_times": ["search over shapes, conformers and spins, with the learned potential OrbMol-v2, 4 runs (10 to 13 atoms): 21 to 28 s each on 4 vCPUs (AMD EPYC).", "ωB97X-D3(BJ) relaxations and vibrations, and single points in four functionals, in PySCF, 4 runs (10 to 13 atoms): 141 to 320 s each on 4 vCPUs (AMD EPYC).", "search for a reaction's path, with the learned potential OrbMol-v2, 2 runs (23 atoms): 797 to 820 s each on 16 vCPUs (AMD EPYC).", "ωB97X-D3(BJ) saddle search and vibrations, and single points in four functionals, in PySCF (23 atoms): 1,420 s on 8 vCPUs (AMD EPYC).", "ωB97X-D3(BJ) relaxation of a complex, its vibrations, and single points in four functionals, in PySCF (23 atoms): 2,613 s on 8 vCPUs (AMD EPYC).", "CCSD(T) in a triple-zeta basis, and MP2 in that and a quadruple-zeta one, in PySCF (23 atoms): 6,039 s on 32 vCPUs (Intel Xeon).", "CCSD(T) in a triple-zeta basis, and MP2 in that and a quadruple-zeta one, in PySCF, 4 runs (10 to 13 atoms): 167 to 398 s each on 8 vCPUs (AMD EPYC)."]}